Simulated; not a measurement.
{"material": "amorphous Ge₁₈Se₆₅.₆S₁₆.₄", "family": "chalcogenide glasses", "design": {"Ge": 18, "As": 0, "Sb": 0, "Si": 0, "Ga": 0, "chalcogens": {"Se": 80, "S": 20}}, "nominal_atomic_percent": {"Ge": 18, "Se": 65.6, "S": 16.4}, "method": "One small cell of this glass, which a learned potential quenched from the melt. r²SCAN-D3 in the DFT code relaxed the atoms without spin, in a cell whose volume the potential had set, and HSE06 was run on the result. A gap lies between a cell's highest filled and lowest empty levels at Γ. The gap without tail states leaves about four orbitals per hundred atoms out of each band. The formation energy is from the elements' crystals, with no correction. The quench is many orders of magnitude faster than any real melt's, and the glass has no hydrogen or pores, so a deposited film may be denser or lighter. This composition may crystallise or unmix when it is really melted. In tests r²SCAN-D3 lowered the potential's resting cells by 20 to 75 meV/atom, so the potential's structures are approximate.", "check_against_measurements": "None of these values has been checked against measurements.", "atoms_in_the_cell": {"Ge": 14, "S": 13, "Se": 52}, "shows_crystalline_order": false, "formation_energy_ev_per_atom": -0.081, "r2scan_gap_ev": 1.261, "r2scan_gap_without_tail_states_ev": 1.853, "hse06_gap_ev": 1.89, "hse06_gap_without_tail_states_ev": 2.495, "relaxation": {"converged": true, "steps": 50, "energy_change_ev": -3.618, "largest_force_left_ev_per_angstrom": 0.053}, "structure_from_the_learned_potential": {"cubic_cell_side_angstrom": 13.603, "positions_angstrom": {"Ge": [[7.6, 11.41, 7.889], [12.081, 11.179, 11.846], [8.232, 5.553, 7.254], [0.366, 7.039, 5.539], [4.423, 11.976, 10.004], [5.605, 7.104, 12.931], [5.12, 6.493, 7.595], [9.706, 11.315, 9.902], [1.983, 0.024, 7.877], [3.942, 8.488, 10.329], [2.606, 4.866, 4.139], [5.985, 0.831, 11.995], [1.721, 4.444, 7.398], [2.304, 11.948, 5.41]], "S": [[11.002, 8.953, 5.92], [3.135, 0.343, 5.979], [8.742, 13.051, 8.88], [7.612, 1.335, 13.444], [3.858, 8.25, 8.102], [8.442, 9.691, 9.03], [12.782, 5.891, 11.208], [6.929, 6.311, 8.885], [5.957, 8.566, 11.273], [0.824, 3.082, 8.987], [4.6, 8.159, 1.045], [2.933, 10.453, 10.715], [1.317, 3.541, 5.398]], "Se": [[2.534, 6.793, 11.233], [13.131, 9.197, 12.664], [7.455, 3.417, 6.472], [12.899, 0.1, 4.558], [4.709, 0.88, 1.571], [5.251, 11.595, 7.803], [0.862, 10.126, 0.759], [9.724, 11.257, 12.261], [12.03, 11.157, 9.471], [0.005, 1.383, 7.873], [0.058, 6.515, 2.112], [4.245, 12.199, 1.813], [13.126, 13.147, 12.69], [4.155, 5.372, 12.203], [8.171, 3.286, 10.608], [8.135, 11.225, 5.582], [9.681, 9.166, 2.156], [10.441, 5.414, 8.083], [6.217, 12.099, 11.561], [11.265, 10.89, 2.068], [9.189, 1.639, 11.952], [1.527, 12.213, 13.526], [1.271, 11.403, 7.472], [9.995, 12.827, 2.441], [12.535, 3.154, 0.076], [7.323, 5.027, 1.846], [10.476, 11.127, 5.969], [11.083, 3.938, 6.344], [4.751, 3.837, 4.024], [3.89, 1.276, 13.003], [1.804, 4.944, 1.891], [0.395, 6.379, 7.797], [10.708, 5.156, 11.383], [6.321, 8.558, 2.377], [5.344, 11.833, 3.862], [5.811, 7.115, 5.37], [3.137, 0.403, 9.913], [13.133, 9.264, 5.431], [8.176, 7.111, 5.47], [0.79, 12.159, 3.585], [10.657, 4.563, 0.071], [9.484, 2.246, 6.665], [11.732, 0.802, 2.639], [3.836, 10.258, 4.766], [4.061, 4.38, 7.879], [0.374, 4.277, 12.196], [12.533, 5.82, 4.065], [7.703, 6.062, 13.384], [6.11, 2.229, 10.073], [5.107, 4.239, 1.743], [2.668, 7.095, 4.917], [7.734, 9.994, 1.137]]}}, "structure_relaxed_by_dft": {"cubic_cell_side_angstrom": 13.603, "positions_angstrom": {"Ge": [[7.822, 11.305, 8.021], [12.313, 11.288, 12.078], [8.638, 5.746, 7.236], [0.463, 6.988, 4.898], [4.443, 11.845, 9.817], [5.025, 7.358, 13.095], [5.38, 6.378, 7.404], [9.89, 11.365, 10.116], [1.828, 0.063, 7.843], [3.933, 8.351, 9.961], [2.725, 4.436, 3.889], [5.743, 0.79, 12.012], [1.813, 4.61, 7.208], [1.669, 12.492, 5.102]], "S": [[11.681, 9.157, 6.355], [3.157, 0.276, 6.067], [8.943, 13.005, 8.947], [7.439, 1.287, 13.395], [4.331, 8.287, 7.777], [8.574, 9.702, 9.389], [12.414, 5.577, 11.851], [7.066, 6.016, 8.816], [5.797, 8.276, 11.197], [1.186, 3.35, 8.984], [5.174, 8.754, 1.275], [2.869, 10.291, 10.161], [1.317, 3.49, 5.376]], "Se": [[2.557, 6.568, 10.698], [13.303, 9.287, 12.864], [8.386, 3.757, 5.912], [12.307, 1.073, 4.733], [4.52, 0.554, 1.683], [5.517, 11.723, 7.683], [0.728, 10.166, 1.192], [10.008, 11.773, 12.457], [12.188, 10.905, 9.74], [0.078, 1.652, 8.141], [0.339, 5.662, 1.673], [4.907, 11.767, 1.422], [13.479, 13.142, 13.02], [2.658, 7.188, 12.96], [7.929, 3.185, 10.56], [8.57, 11.13, 5.754], [10.36, 9.391, 2.108], [10.654, 5.772, 8.455], [5.914, 12.017, 11.659], [11.195, 11.537, 2.044], [8.947, 1.499, 11.79], [1.793, 11.994, 0.182], [0.56, 11.808, 7.095], [9.441, 12.902, 2.969], [11.897, 2.7, 0.276], [6.808, 5.368, 1.997], [10.855, 11.195, 6.336], [11.741, 4.346, 6.908], [4.823, 3.427, 4.384], [3.697, 1.191, 13.198], [1.792, 3.811, 1.812], [0.592, 6.663, 7.271], [10.211, 5.193, 11.926], [7.14, 8.374, 2.138], [4.874, 11.34, 3.706], [6.285, 6.518, 5.186], [2.994, 0.139, 9.899], [13.134, 9.211, 4.582], [8.313, 7.581, 5.778], [0.418, 13.588, 3.422], [10.395, 4.461, 0.551], [10.172, 2.618, 6.943], [10.715, 1.238, 3.036], [2.705, 10.56, 4.171], [4.099, 4.447, 7.822], [13.204, 3.573, 11.993], [12.604, 5.583, 3.567], [6.542, 5.547, 13.289], [5.948, 1.981, 9.963], [5.887, 3.136, 2.331], [2.723, 6.824, 4.134], [8.617, 9.292, 0.496]]}}, "run_times": ["a learned potential's quench at 0.5 K/ps in LAMMPS, 4 melts to a run, 4 runs (399 to 401 atoms): 5,614 to 5,779 s each on 4 vCPUs (AMD EPYC).", "a learned potential's quench of 6 small cells in LAMMPS (79 atoms): 238 s on 4 vCPUs (AMD EPYC).", "r²SCAN-D3 relaxation, 6 runs (78 to 81 atoms): 350 to 1,042 s each on 16 vCPUs (AMD EPYC, Intel Xeon).", "r²SCAN-D3 single point, 6 runs (78 to 81 atoms): 10 to 23 s each on 16 vCPUs (AMD EPYC, Intel Xeon).", "HSE06 single point, 6 runs (78 to 81 atoms): 39 to 70 s each on 16 vCPUs (AMD EPYC, Intel Xeon)."]}